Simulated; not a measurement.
{"formula": "BaW2O4(PO4)2", "space_group": "P2_1/c", "property": "Bader charges", "method": {"name": "r²SCAN, with Bader's analysis of the density", "program": "our DFT code", "known_error": "In our tests on over 100 crystals, our DFT code's and VASP's mean charges of an element differed by 0.01 e in the median, and by about 0.3 e at most, in perchlorates, where our DFT code's match a calculation with all the electrons."}, "notes": ["Sites are numbered by element in the order of the structure's list, and are given only where an element's atoms differ by 0.05 e or more.", "A Bader charge is not an oxidation state: in a salt it's usually smaller, and in an alloy it also counts how the atoms share the space.", "Our own script averages the atoms' charges, and gives any maximum of the density on a bond between two like atoms of a non-metal or metalloid to those atoms.", "The values leave out spin–orbit coupling.", "The remaining notes are on the crystal's structure and ground state.", "In a wide-gap oxide of Ti, V, Nb, Ta, Mo or W, the gap in r²SCAN is typically 0 to 15% below the measured edge of absorption, by our tests."], "structure": {"cell": {"a": 6.377, "b": 7.195, "c": 10.09, "beta": 94.71}, "sites": [["Ba", "2a", 0, 0, 0], ["W", "4e", 0.2678, 0.0298, 0.6739], ["P", "4e", 0.2384, 0.058, 0.3459], ["O", "4e", 0.0458, 0.5722, 0.8197], ["O", "4e", 0.2242, 0.1635, 0.4762], ["O", "4e", 0.2295, 0.686, 0.1006], ["O", "4e", 0.2471, 0.183, 0.2237], ["O", "4e", 0.3083, 0.5279, 0.3398], ["O", "4e", 0.4365, 0.567, 0.855]], "relaxed_in": "r²SCAN", "starting_structure": "a guess, made by putting other elements into another crystal's structure, and relaxing or resizing it with learned potentials"}, "values": {"mean_charges_e": {"Ba": 1.74, "W": 3.09, "P": 3.89, "O": -1.31}, "charges_of_unlike_sites_e": {"O1": -1.47, "O2": -1.52, "O3": -0.96, "O4": -1.52, "O5": -0.95, "O6": -1.43}, "mean_basin_volumes_Å3": {"Ba": 24.3, "W": 9.2, "P": 2.7, "O": 15.0}}, "ground_state": {"method": "r²SCAN", "program": "our DFT code", "energy_above_hull_meV_per_atom": 0, "magnetic_order": "none"}, "run_times": {"this_property": ["Our DFT code, r²SCAN single point with Bader charges (34 atoms, 90 k-points): 27 s on 16 vCPUs (AMD EPYC)."]}}